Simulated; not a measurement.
{"material": "Fm-3m Rh(111) on P4₂/mnm MgF₂(101)", "family": "metals on semiconductors and insulators", "design": {"substrate": "MgF2", "film": "Rh", "fit": 1}, "method": "One abrupt interface between two stoichiometric slabs in vacuum, at 0 K, with the film strained to the substrate. Indices are on the axes of each space group's standard setting. Each crystal was relaxed beforehand in r²SCAN+rVV10 in VASP. The learned potential PET-MAD ranked its faces and endings, and with D3 chose the arrangement, and but for magnetic metals and some other magnets set the film's thinning and inner displacements and each slab's far face, which DFT holds as they are. r²SCAN+rVV10 in our DFT code (PAW, 480 eV, dipole correction) relaxed up to 6 Å on each side of the interface, and the same atoms of each slab alone, for up to three pairs of endings. The values are those of the pair with the highest work of separation less the cost of its two cuts, which is the potential's less what the bare slabs gain in DFT. Band edges are those of the unstrained bulk crystals in HSE06, plus any spin–orbit shift from r²SCAN in VASP, lined up by the atoms' potentials in each slab's middle, and followed to the interface along any field there.", "check_against_measurements": {"summary": "The barriers were compared with published measurements on 249 pairs, whatever face was measured and with a pair's two barriers related by its measured gap, and were 0.45 eV off for electrons and 0.53 for holes (root mean square), with the largest misses on wide gaps. Their differences between two substrates under one metal beat predicting none, though for electrons only narrowly without the gaps of over 5 eV, but those between two metals on one substrate didn't: they were 0.44 eV off against 0.38, though 70% of those measured at 0.2 eV or more had the right sign. The works were compared with those of 62 pairs, mostly from liquid drops on ceramics or glass and then raised by 28% (the median by which the solid metals' calculated surface energies exceed their liquids' measured surface tensions), and were 0.76 J/m² too high on average, most of all on nitrides, SiC and diamond, and their differences were worse than predicting none (1.04 against 0.54 J/m²). The dipole is unchecked. Where two metals' barriers were calculated to differ by 0.65 eV or more, the measured difference was typically a third of that, so a ranking of metals is the calculation's, and may not hold in real contacts. The 25 electron barriers that were calculated at 0.6 eV or less, with 1.5 eV or more for holes, were 0.5 eV too low on average. About a fifth of the library was added after this comparison: most of its magnets, ordered alloys and semimetals, every crystal of over 24 atoms, and those with Pr, Nd or a noble gas. Eleven electron barriers with those metals, seven of them Cr's, were then 0.77 eV off, or 0.43 without Cr on BN, which was 2.2 eV too low. Three more were stopped unfinished.", "properties": {"electron barrier": {"bar": "missed, with an error in a change of substrate of 0.63 eV, against a bar of 0.40 and 1.31 for predicting no change", "least_change_taken_as_resolved": "0.65 eV"}, "hole barrier": {"bar": "missed, with an error in a change of substrate of 0.80 eV, against a bar of 0.40 and 1.71 for predicting no change", "least_change_taken_as_resolved": "0.8 eV"}}, "failed": {"a barrier's change between two metals on one substrate": "an error of 0.44 eV, against a bar of 0.40 and 0.38 for predicting no change", "work of separation": "an error in a change of 1.04 J/m², against a bar of 0.45 and 0.54 for predicting no change"}}, "known_limit": "Against measurements of liquid metals on crystals with a gap, this method's works of separation did worse than predicting no change. They are those of ideal, clean faces, and can be many times the measured ones, above all on diamond, SiC and nitrides.", "warnings": ["Nothing tests how far the two crystals would react in time, or whether this interface could be grown. Other faces, endings or oxygen contents can give very different values."], "substrate": {"formula": "MgF2", "space_group": "P4_2/mnm", "lattice_lengths_A": [4.586, 4.586, 3.027], "face": "(101)", "cells_in_the_ending": 1, "outer_planes_before_relaxing": "F₂, Mg₂ at 0.8 Å, F₂ at 1.5 Å, F₂ at 2.5 Å", "on_the_relaxed_bare_face": "each element's outermost atom lies at a depth of 0.0 Å for F and 0.8 Å for Mg", "hse06_gap_eV": 9.63, "r2scan_rvv10_gap_without_spin_orbit_coupling_eV": 8.14, "spin_orbit_coupling_included": false, "bare_ionisation_energy_eV": 10.64, "bare_electron_affinity_eV": 1.01}, "film": {"formula": "Rh", "space_group": "Fm-3m", "lattice_lengths_A": [3.795, 3.795, 3.795], "face": "(111)", "cells_in_the_ending": 1, "outer_planes_before_relaxing": "Rh, Rh at 2.2 Å", "note": "The lattice lengths are the unstrained crystal's, and the bare levels the strained film's.", "bare_work_function_eV": 5.21}, "fit": "4 cells of Rh(111) on 1 of MgF₂(101), with [1-21] along [010], in 25.2 Å² and 72 atoms; the film is strained by +2.4% and −1.3% in the plane and −0.1% along its normal", "values": {"electron_barrier_eV": 3.77, "hole_barrier_eV": 5.86, "work_of_separation_J_per_m2": 0.75, "shortest_distance_across_A": 2.27, "interface_dipole_eV": 0.43}, "standard_errors": {}, "definitions": {"electron_barrier_eV": "The substrate's conduction edge less the Fermi level.", "hole_barrier_eV": "The Fermi level less the substrate's valence edge.", "work_of_separation_J_per_m2": "The energy to part the interface into two relaxed slabs, with the film still strained.", "shortest_distance_across_A": "The shortest distance between an atom of the substrate and one of the film.", "interface_dipole_eV": "How far joining raises the film's levels against the substrate's, from where a common vacuum level puts them."}, "search": ["the learned potential PET-MAD, with D3's dispersion, relaxed 32 placings, and has a work of separation of 0.81 J/m² for this one", "MgF₂ ends, before relaxing and in one cell of its face, in F₂, Mg₂ at 0.8 Å, F₂ at 1.5 Å, F₂ at 2.5 Å"], "other_endings": [], "bonding": "shortest distance across 2.27 Å (Rh–F, the film's atom first); contacts within 1.17 times their covalent radii and 0.7 Å of both atoms' shortest: Rh–F 7.9 per nm² at 2.27–2.28 Å, Rh–Mg 7.9 per nm² at 3.17–3.19 Å", "structure": {"cell_A": [[4.586, 0.0, 0.0], [0.0, 5.495, 0.0], [0.0, 0.0, 46.08]], "symbols": "F F Mg Mg F F F F Mg Mg F F F F Mg Mg F F F F Mg Mg F F F F Mg Mg F F F F Mg Mg F F F F Mg Mg F F F F Mg Mg F F Rh Rh Rh Rh Rh Rh Rh Rh Rh Rh Rh Rh Rh Rh Rh Rh Rh Rh Rh Rh Rh Rh Rh Rh", "substrate_atoms": 48, "positions_from_the_learned_potential_A": [[1.38, 5.0, 6.97], [0.91, 2.26, 6.97], [0.13, 0.72, 7.76], [2.16, 3.47, 7.76], [3.19, 1.84, 8.42], [3.69, 4.58, 8.42], [1.39, 3.35, 9.55], [0.9, 0.6, 9.55], [4.57, 4.5, 10.26], [2.31, 1.75, 10.26], [3.19, 0.16, 11.02], [3.69, 2.9, 11.02], [1.39, 1.68, 12.03], [0.9, 4.43, 12.03], [0.0, 2.84, 12.8], [2.29, 0.09, 12.8], [3.2, 4.0, 13.56], [3.68, 1.25, 13.56], [1.39, 0.01, 14.56], [0.9, 2.76, 14.56], [0.0, 1.17, 15.32], [2.29, 3.92, 15.32], [3.2, 2.33, 16.09], [3.68, 5.08, 16.09], [1.39, 3.84, 17.08], [0.9, 1.1, 17.08], [0.0, 5.0, 17.85], [2.29, 2.25, 17.85], [3.2, 0.66, 18.61], [3.68, 3.41, 18.61], [1.39, 2.18, 19.61], [0.9, 4.92, 19.61], [0.0, 3.33, 20.38], [2.29, 0.59, 20.38], [3.19, 4.48, 21.14], [3.69, 1.74, 21.14], [1.41, 0.53, 22.17], [0.88, 3.28, 22.17], [4.58, 1.66, 22.91], [2.3, 4.41, 22.91], [3.16, 2.79, 23.65], [3.72, 0.04, 23.65], [1.44, 4.37, 24.74], [0.86, 1.62, 24.74], [4.58, 5.47, 25.44], [2.31, 2.72, 25.44], [3.16, 1.12, 26.08], [3.72, 3.87, 26.08], [2.03, 3.83, 39.11], [2.78, 2.46, 36.98], [1.23, 2.46, 34.82], [1.97, 3.83, 32.63], [2.71, 2.47, 30.46], [1.17, 2.47, 28.34], [2.03, 1.08, 39.11], [2.78, 5.2, 36.98], [1.23, 5.21, 34.82], [1.97, 1.09, 32.64], [2.72, 5.21, 30.47], [1.17, 5.2, 28.34], [4.33, 5.2, 39.11], [0.48, 3.83, 36.98], [3.52, 3.84, 34.82], [4.27, 5.21, 32.63], [0.43, 3.84, 30.47], [3.47, 3.84, 28.32], [4.33, 2.46, 39.11], [0.48, 1.08, 36.98], [3.52, 1.09, 34.82], [4.26, 2.46, 32.62], [0.41, 1.08, 30.46], [3.47, 1.09, 28.32]], "relaxed_positions_A": [[1.38, 5.0, 6.97], [0.91, 2.26, 6.97], [0.13, 0.72, 7.76], [2.16, 3.47, 7.76], [3.19, 1.84, 8.42], [3.69, 4.58, 8.42], [1.39, 3.35, 9.55], [0.9, 0.6, 9.55], [4.57, 4.5, 10.26], [2.31, 1.75, 10.26], [3.19, 0.16, 11.02], [3.69, 2.9, 11.02], [1.39, 1.68, 12.03], [0.9, 4.43, 12.03], [0.0, 2.84, 12.8], [2.29, 0.09, 12.8], [3.2, 4.0, 13.56], [3.68, 1.25, 13.56], [1.39, 0.01, 14.56], [0.9, 2.76, 14.56], [0.0, 1.17, 15.32], [2.29, 3.92, 15.32], [3.2, 2.33, 16.09], [3.68, 5.08, 16.09], [1.39, 3.84, 17.08], [0.9, 1.1, 17.08], [0.0, 5.0, 17.85], [2.29, 2.25, 17.85], [3.2, 0.66, 18.61], [3.68, 3.41, 18.61], [1.39, 2.18, 19.61], [0.9, 4.92, 19.61], [0.0, 3.33, 20.38], [2.29, 0.59, 20.38], [3.18, 4.48, 21.13], [3.7, 1.73, 21.13], [1.41, 0.52, 22.16], [0.88, 3.27, 22.16], [4.58, 1.66, 22.91], [2.29, 4.4, 22.92], [3.16, 2.78, 23.65], [3.72, 0.03, 23.65], [1.41, 4.33, 24.72], [0.88, 1.59, 24.72], [4.57, 5.45, 25.44], [2.3, 2.7, 25.44], [3.2, 1.13, 26.1], [3.68, 3.88, 26.1], [2.04, 3.86, 39.16], [2.78, 2.48, 37.03], [1.23, 2.49, 34.87], [1.98, 3.86, 32.69], [2.72, 2.49, 30.51], [1.17, 2.49, 28.4], [2.04, 1.11, 39.16], [2.78, 5.23, 37.03], [1.23, 5.24, 34.87], [1.98, 1.11, 32.69], [2.73, 5.23, 30.52], [1.18, 5.24, 28.4], [4.33, 5.23, 39.16], [0.49, 3.86, 37.03], [3.53, 3.86, 34.87], [4.27, 5.24, 32.68], [0.43, 3.87, 30.52], [3.48, 3.87, 28.36], [4.33, 2.48, 39.16], [0.49, 1.11, 37.03], [3.53, 1.12, 34.87], [4.27, 2.49, 32.67], [0.42, 1.11, 30.51], [3.47, 1.12, 28.36]], "largest_force_eV_per_A": 0.045}, "run_times": ["structure search with the learned potential PET-MAD and D3 (72 atoms): 131 s on 16 vCPUs (AMD EPYC).", "r²SCAN+rVV10 potentials and edges of a bulk crystal in our DFT code (6 atoms): 3 s on 16 vCPUs (AMD EPYC).", "HSE06 band edges of a bulk crystal in our DFT code (6 atoms): 5 s on 16 vCPUs (Intel Xeon).", "r²SCAN+rVV10 relaxation of a slab in our DFT code, 3 runs (24 to 72 atoms): 36 to 136 s each on 16 vCPUs (AMD EPYC).", "r²SCAN+rVV10 single point of a slab in our DFT code, 3 runs (24 to 72 atoms): 34 to 158 s each on 16 vCPUs (AMD EPYC, Intel Xeon)."]}